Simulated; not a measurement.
{"series": "Defects on a site of Hf in polar Hf0.5Zr0.5O2 with its cations ordered, at the charge 0", "what_changes": "the guest", "about": "These values are gathered from the members' own records, and the series may have further members that aren't given here. A pair of members is compared in the methods that have both. The methods disagree on it if two put it in opposite orders, each by more than any stated margin, and it's otherwise too close to tell if one is within that margin. Signs are counted likewise. A percentage is null where the mean size is within the margin. Agreement between methods doesn't show that they're right.", "quantities": [{"quantity": "the relaxation volume, in Å³", "methods_and_checks": ["Plane-wave PAW DFT, from supercells' stresses, with each method on its own lattice. Against measurements, and as a share of their mean size, HSE06 missed the volumes of 12 dopants in Si, Ge, GaAs and diamond by 20% on average, the pressure shifts of 16 levels in Si, Ge, GaAs and InP by 19%, and the traceless dipoles of 6 defects in Si and diamond by 26%, with every clear sign right. Most of those levels' shifts are largely the band's own. No other host was checked, and so no oxide or nitride."], "members": [{"member": "Au on a site of Hf", "HSE06": 1.4, "DD-r²SCAN": 1.2, "r²SCAN": 1.6}, {"member": "Cr on a site of Hf", "HSE06": -2.7, "DD-r²SCAN": -2.9, "r²SCAN": -2.7}, {"member": "Ge on a site of Hf", "HSE06": -1.0, "DD-r²SCAN": -1.4, "r²SCAN": -1.0}, {"member": "Mn on a site of Hf", "HSE06": -3.1, "DD-r²SCAN": -3.3, "r²SCAN": -3.0}, {"member": "Pt on a site of Hf", "HSE06": 2.0, "DD-r²SCAN": 1.6, "r²SCAN": 2.0}, {"member": "Rh on a site of Hf", "HSE06": -0.5, "DD-r²SCAN": -0.8, "r²SCAN": -0.3}, {"member": "Si on a site of Hf", "HSE06": 6.7, "DD-r²SCAN": 6.5, "r²SCAN": 6.9}, {"member": "Sr on a site of Hf", "HSE06": 14.9, "DD-r²SCAN": 14.5, "r²SCAN": 14.8}, {"member": "Ta on a site of Hf", "HSE06": -1.7, "DD-r²SCAN": -1.4, "r²SCAN": -1.5}, {"member": "Ti on a site of Hf", "HSE06": -3.5, "DD-r²SCAN": -4.0, "r²SCAN": -3.8}, {"member": "W on a site of Hf", "HSE06": -2.6, "DD-r²SCAN": -2.3, "r²SCAN": -2.3}, {"member": "Zn on a site of Hf", "note": "The search had doubts of its own about this state, such as a rearranged host or a poor fit to a point charge.", "HSE06": 4.3, "DD-r²SCAN": 4.0, "r²SCAN": 4.2}], "agreement": {"margin": 0.7, "all methods": {"on_each_member's_sign": {"agree": 11, "disagree": 0, "too_close_to_tell": 1}, "on_each_pair's_order": {"agree": 58, "disagree": 0, "too_close_to_tell": 8}}, "DD-r²SCAN against HSE06": {"on_each_member's_sign": {"agree": 11, "disagree": 0, "too_close_to_tell": 1}, "on_each_pair's_order": {"agree": 58, "disagree": 0, "too_close_to_tell": 8}, "mean_difference": -0.208, "mean_absolute_difference_as_percent_of_the_mean_size": 8.3, "mean_absolute_difference_in_changes_between_members_as_percent_of_their_mean_size": 4.8}, "r²SCAN against HSE06": {"on_each_member's_sign": {"agree": 11, "disagree": 0, "too_close_to_tell": 1}, "on_each_pair's_order": {"agree": 59, "disagree": 0, "too_close_to_tell": 7}, "mean_difference": 0.0583, "mean_absolute_difference_as_percent_of_the_mean_size": 3.8, "mean_absolute_difference_in_changes_between_members_as_percent_of_their_mean_size": 3.5}}}]}